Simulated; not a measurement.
{"material": "Amm2 KNbO₃(010) on P-4m2 InGaSb₂(100) [zincblende (110)]", "family": "junctions of semiconductors and insulators", "design": {"substrate": "InGaSb2", "film": "KNbO3", "fit": 1}, "method": "One abrupt interface between two stoichiometric slabs in vacuum, at 0 K, with the film strained to the substrate. Indices are on the axes of each space group's standard setting. Each crystal was relaxed beforehand in r²SCAN+rVV10 in VASP. The learned potential PET-MAD ranked its faces and endings, and with D3 chose the arrangement, and but for magnetic metals and some other magnets set the film's thinning and inner displacements and each slab's far face, which DFT holds as they are. r²SCAN+rVV10 in our DFT code (PAW, 480 eV, dipole correction) relaxed up to 6 Å on each side of the interface, and the same atoms of each slab alone, for up to three pairs of endings. The values are those of the pair with the highest work of separation less the cost of its two cuts, which is the potential's less what the bare slabs gain in DFT. Band edges are those of the unstrained bulk crystals in HSE06, plus any spin–orbit shift from r²SCAN in VASP, lined up by the atoms' potentials in each slab's middle, and followed to the interface along any field there.", "check_against_measurements": {"summary": "The valence offsets were compared with published measurements on 103 pairs, whatever face was measured, and the conduction offsets on 40, many of them derived from measured gaps. They were 0.91 and 0.93 eV off (root mean square). Half of the valence offsets were within 0.38 eV, but 19 missed by over 1 eV, and the worst by 3.9 eV. Sorted afterwards, those with a face that is said to be made neutral by a partly filled plane, or with a warning of a field, did no better than predicting no change, and those with a gap of over 6 eV were about 1.2 eV off. The work and the dipole are unchecked. About a fifth of the library was added after this comparison: most of its magnets, ordered alloys and semimetals, every crystal of over 24 atoms, and those with Pr, Nd or a noble gas.", "properties": {"valence offset": {"bar": "missed, with a mean error in a change of 0.92 eV, against a bar of 0.35 and 1.76 for predicting no change", "least_change_taken_as_resolved": "0.95 eV"}, "conduction offset": {"bar": "missed, with a mean error in a change of 0.70 eV, against a bar of 0.35 and 1.42 for predicting no change", "least_change_taken_as_resolved": "0.95 eV"}}}, "warnings": ["Under this face, InGaSb₂'s ordered cell has planes with unlike shares of In and Ga, where a random alloy's are alike. So its bare levels and the values belong to this ordering and ending, and needn't be the alloy's.", "InGaSb₂ is a small ordered cell, which stands for a crystal whose mixed atoms are usually disordered. Its gap and band edges may differ from a random one's by a few tenths of an eV.", "Nothing tests how far the two crystals would react in time, or whether this interface could be grown. Other faces, endings or oxygen contents can give very different values."], "caution": "Some of these results are doubtful; see the notes after them.", "substrate": {"formula": "InGaSb2", "space_group": "P-4m2", "lattice_lengths_A": [4.445, 4.445, 6.388], "face": "(100)", "cells_in_the_ending": 1, "outer_planes_before_relaxing": "GaSb, InSb at 2.2 Å", "on_the_relaxed_bare_face": "each element's outermost atom lies at a depth of 0.0 Å for Sb, 0.9 Å for Ga and 2.4 Å for In", "hse06_gap_eV": 0.11, "r2scan_rvv10_gap_without_spin_orbit_coupling_eV": 0.06, "spin_orbit_coupling_included": true, "bare_ionisation_energy_eV": 4.59, "bare_electron_affinity_eV": 4.47}, "film": {"formula": "KNbO3", "space_group": "Amm2", "lattice_lengths_A": [3.965, 5.683, 5.701], "face": "(010)", "cells_in_the_ending": 1, "outer_planes_before_relaxing": "O, KNbO at 1.4 Å, O₂ at 2.8 Å (the cut goes through a plane of O₂, and leaves it partly filled, with O)", "on_the_relaxed_bare_face": "each element's outermost atom lies at a depth of 0.0 Å for K, 0.7 Å for O and 2.0 Å for Nb", "note": "The lattice lengths are the unstrained crystal's, and the bare levels the strained film's.", "hse06_gap_eV": 3.29, "r2scan_rvv10_gap_without_spin_orbit_coupling_eV": 2.38, "spin_orbit_coupling_included": true, "bare_ionisation_energy_eV": 6.64, "bare_electron_affinity_eV": 3.35}, "fit": "4 cells of KNbO₃(010) on 3 of InGaSb₂(100), with [100] along [011], in 85.2 Å² and 200 atoms; the film is strained by −1.6% and −4.2% in the plane and +2.3% along its normal", "values": {"valence_offset_eV": -2.84, "conduction_offset_eV": 0.34, "work_of_separation_J_per_m2": 0.49, "shortest_distance_across_A": 1.85, "interface_dipole_eV": -0.79, "alignment": "straddling (type I), with the lower conduction edge in InGaSb₂ and the higher valence edge in InGaSb₂"}, "standard_errors": {}, "definitions": {"valence_offset_eV": "The film's valence edge less the substrate's.", "conduction_offset_eV": "The film's conduction edge less the substrate's.", "work_of_separation_J_per_m2": "The energy to part the interface into two relaxed slabs, with the film still strained.", "shortest_distance_across_A": "The shortest distance between an atom of the substrate and one of the film.", "interface_dipole_eV": "How far joining raises the film's levels against the substrate's, from where a common vacuum level puts them."}, "search": ["the learned potential PET-MAD, with D3's dispersion, relaxed 32 placings of 2 pairs of endings, and has a work of separation of 0.60 J/m² for this one", "InGaSb₂ ends, before relaxing and in one cell of its face, in GaSb, InSb at 2.2 Å", "KNbO₃ ends, before relaxing and in one cell of its face, in O, KNbO at 1.4 Å, O₂ at 2.8 Å (the cut goes through a plane of O₂, and leaves it partly filled, with O)", "InGaSb₂'s indices are on its ordered cell's axes, and its (100) is the (110) face of its parent zincblende"], "other_endings": ["in the same DFT with InGaSb₂ ending in InSb, GaSb at 2.2 Å, which ranks 0.05 J/m² behind: valence offset −3.03 eV, conduction offset +0.15 eV, dipole −0.82 eV and work of separation 0.45 J/m², with a bare ionisation energy of 4.44 eV for InGaSb₂ and O–Sb nearest across (its joined cell's furthest atom, of O, moved 2.43 Å; less sure, for a field in a slab, next to no gap in the joined cell, a rearranged joined cell and a rearranged bare slab)"], "bonding": "shortest distance across 1.85 Å (O–Ga, the film's atom first); contacts within 1.17 times their covalent radii and 0.7 Å of both atoms' shortest: O–Ga 2.3 per nm² at 1.85–1.87 Å, O–Sb 1.2 per nm² at 2.02 Å, Nb–Sb 1.2 per nm² at 3.16 Å, K–Sb 3.5 per nm² at 3.23–3.61 Å", "structure": {"cell_A": [[4.445, 6.388, 0.0], [-8.889, 6.388, 0.0], [0.0, 0.0, 56.0]], "symbols": "In Sb Ga Sb In Sb Ga Sb In Sb Ga Sb In Sb Ga Sb In Sb Ga Sb In Sb Ga Sb In Sb Ga Sb In Sb Ga Sb In Sb Ga Sb In Sb Ga Sb In Sb Ga Sb In Sb Ga Sb In Sb Ga Sb In Sb Ga Sb In Sb Ga Sb O K Nb O O O K Nb O O O K Nb O O O K Nb O O O K Nb O O O K Nb O O O K Nb O O O K Nb O O O K Nb O O O K Nb O O O K Nb O O O K Nb O O O K Nb O O O K Nb O O O K Nb O O O K Nb O O O K Nb O O O K Nb O O O K Nb O O O K Nb O O O K Nb O O O K Nb O O O K Nb O O O K Nb O O O K Nb O O O K Nb O O O K Nb O O O K Nb O O", "substrate_atoms": 60, "positions_from_the_learned_potential_A": [[-4.45, 5.94, 7.74], [-2.23, 10.85, 6.99], [-2.22, 9.63, 9.37], [-4.44, 8.14, 9.43], [-4.44, 6.39, 11.65], [-2.22, 11.07, 11.65], [-2.22, 9.58, 13.87], [-4.44, 8.1, 13.87], [-4.44, 6.39, 16.09], [-2.22, 11.07, 16.09], [-2.22, 9.58, 18.31], [-4.44, 8.1, 18.31], [-4.44, 6.39, 20.54], [-2.22, 11.07, 20.54], [-2.2, 9.57, 22.74], [-4.44, 8.1, 22.79], [-4.46, 6.48, 25.09], [-2.16, 11.07, 24.93], [-2.2, 9.63, 27.14], [-4.35, 8.0, 27.44], [-4.45, 12.33, 7.74], [2.22, 4.46, 6.99], [2.23, 3.25, 9.37], [0.0, 1.75, 9.43], [0.0, 0.0, 11.65], [2.22, 4.68, 11.65], [2.22, 3.19, 13.87], [0.0, 1.71, 13.87], [0.0, 0.0, 16.09], [2.22, 4.68, 16.09], [2.22, 3.19, 18.31], [0.0, 1.71, 18.31], [0.0, 0.0, 20.54], [2.22, 4.68, 20.54], [-6.69, 9.54, 22.73], [-0.03, 1.67, 22.78], [-4.51, 12.52, 24.85], [2.09, 4.57, 25.0], [-6.63, 9.29, 27.08], [-0.13, 1.53, 26.99], [-0.01, 5.94, 7.74], [-2.23, 4.46, 6.99], [-2.22, 3.25, 9.37], [0.0, 8.14, 9.43], [-0.0, 6.39, 11.65], [-2.22, 4.68, 11.65], [-2.22, 3.19, 13.87], [-0.0, 8.1, 13.87], [-0.0, 6.39, 16.09], [-2.22, 4.68, 16.09], [-2.22, 3.19, 18.31], [-0.0, 8.1, 18.31], [-0.0, 6.39, 20.54], [-2.22, 4.68, 20.54], [-2.21, 3.19, 22.71], [0.03, 8.08, 22.79], [0.07, 6.53, 25.14], [-2.18, 4.86, 24.81], [-2.32, 2.95, 26.51], [0.06, 8.18, 27.46], [-2.44, 6.4, 49.01], [-4.63, 10.37, 48.02], [-3.38, 7.05, 47.66], [-2.61, 8.89, 47.8], [-2.49, 6.42, 46.2], [-4.77, 8.05, 46.34], [-2.41, 8.74, 44.79], [-5.65, 8.67, 44.82], [-0.26, 7.21, 44.79], [-4.67, 7.98, 43.38], [-2.45, 6.39, 43.36], [-4.62, 10.31, 41.91], [-3.45, 7.03, 41.92], [-2.49, 8.79, 41.91], [-2.45, 6.38, 40.47], [-4.67, 7.99, 40.45], [-2.4, 8.72, 39.01], [-5.68, 8.63, 39.01], [-0.27, 7.2, 39.01], [-4.67, 7.98, 37.57], [-2.45, 6.39, 37.55], [-4.62, 10.31, 36.1], [-3.45, 7.03, 36.1], [-2.49, 8.79, 36.1], [-2.4, 6.34, 34.67], [-4.61, 7.94, 34.56], [-2.4, 8.7, 33.17], [-5.61, 8.63, 33.14], [-0.2, 7.16, 33.16], [-4.73, 7.95, 31.66], [-2.49, 6.35, 31.85], [-4.62, 10.36, 29.97], [-3.29, 6.94, 30.22], [-2.44, 8.7, 30.33], [-2.16, 6.15, 29.11], [2.0, 3.2, 49.01], [-0.19, 7.18, 48.02], [1.06, 3.85, 47.66], [1.84, 5.69, 47.8], [1.95, 3.22, 46.2], [-0.32, 4.86, 46.34], [2.04, 5.54, 44.79], [-1.21, 5.48, 44.82], [-4.71, 10.4, 44.79], [-0.23, 4.79, 43.38], [2.0, 3.2, 43.36], [-0.18, 7.12, 41.91], [0.99, 3.84, 41.92], [1.95, 5.6, 41.91], [2.0, 3.19, 40.47], [-0.23, 4.79, 40.45], [2.04, 5.52, 39.01], [-1.23, 5.43, 39.01], [-4.71, 10.39, 39.01], [-0.23, 4.79, 37.57], [2.0, 3.2, 37.55], [-0.18, 7.12, 36.1], [0.99, 3.84, 36.1], [1.95, 5.6, 36.1], [2.03, 3.16, 34.66], [-0.2, 4.75, 34.59], [2.03, 5.52, 33.24], [-1.27, 5.5, 33.23], [-4.68, 10.39, 33.09], [-0.26, 4.8, 31.65], [2.0, 3.14, 31.69], [-0.19, 7.13, 30.49], [0.98, 3.91, 30.42], [1.93, 5.69, 30.31], [1.86, 3.53, 28.79], [-0.22, 9.59, 49.01], [-6.86, 7.18, 48.02], [-1.16, 10.24, 47.66], [-4.83, 5.69, 47.8], [-0.27, 9.61, 46.2], [-2.54, 11.25, 46.34], [-4.63, 5.54, 44.79], [-3.43, 11.87, 44.82], [-2.49, 4.01, 44.79], [-2.45, 11.18, 43.38], [-0.23, 9.58, 43.36], [-6.85, 7.12, 41.91], [-1.23, 10.22, 41.92], [-4.71, 5.6, 41.91], [-0.23, 9.58, 40.47], [-2.45, 11.18, 40.45], [-4.62, 5.52, 39.01], [-3.45, 11.82, 39.01], [-2.49, 4.0, 39.01], [-2.45, 11.18, 37.57], [-0.23, 9.58, 37.55], [-6.85, 7.12, 36.1], [-1.23, 10.22, 36.1], [-4.71, 5.6, 36.1], [-0.2, 9.55, 34.62], [-2.42, 11.12, 34.57], [-4.62, 5.53, 33.17], [-3.49, 11.9, 33.28], [-2.44, 3.96, 33.17], [-2.48, 11.19, 31.66], [-0.18, 9.52, 31.62], [-6.82, 7.12, 29.88], [-1.41, 10.37, 30.4], [-4.66, 5.52, 30.21], [-2.15, 10.75, 28.67], [4.22, 6.4, 49.01], [-2.41, 3.98, 48.02], [3.28, 7.05, 47.66], [-0.39, 2.5, 47.8], [4.17, 6.42, 46.2], [1.9, 8.05, 46.34], [-0.19, 2.35, 44.79], [1.02, 8.67, 44.82], [-6.93, 7.21, 44.79], [2.0, 7.98, 43.38], [4.22, 6.39, 43.36], [-2.4, 3.93, 41.91], [3.21, 7.03, 41.92], [-0.27, 2.41, 41.91], [4.22, 6.38, 40.47], [2.0, 7.99, 40.45], [-0.18, 2.33, 39.01], [0.99, 8.63, 39.01], [-6.94, 7.2, 39.01], [2.0, 7.98, 37.57], [4.22, 6.39, 37.55], [-2.4, 3.93, 36.1], [3.21, 7.03, 36.1], [-0.27, 2.41, 36.1], [4.24, 6.33, 34.61], [2.04, 7.94, 34.57], [-0.16, 2.36, 33.24], [0.97, 8.71, 33.22], [-6.92, 7.16, 33.17], [2.06, 8.02, 31.67], [4.35, 6.38, 31.58], [-2.49, 3.87, 30.21], [3.2, 7.12, 30.4], [-0.33, 2.53, 30.17], [-0.52, 0.4, 28.63]], "relaxed_positions_A": [[-4.45, 5.94, 7.74], [-2.23, 10.85, 6.99], [-2.22, 9.63, 9.37], [-4.44, 8.14, 9.43], [-4.44, 6.39, 11.65], [-2.22, 11.07, 11.65], [-2.22, 9.58, 13.87], [-4.44, 8.1, 13.87], [-4.44, 6.39, 16.09], [-2.22, 11.07, 16.09], [-2.22, 9.58, 18.31], [-4.44, 8.1, 18.31], [-4.44, 6.39, 20.54], [-2.22, 11.07, 20.54], [-2.2, 9.56, 22.74], [-4.45, 8.1, 22.8], [-4.46, 6.47, 25.1], [-2.17, 11.08, 24.92], [-2.21, 9.65, 27.15], [-4.34, 8.0, 27.44], [-4.45, 12.33, 7.74], [2.22, 4.46, 6.99], [2.23, 3.25, 9.37], [0.0, 1.75, 9.43], [0.0, 0.0, 11.65], [2.22, 4.68, 11.65], [2.22, 3.19, 13.87], [0.0, 1.71, 13.87], [0.0, 0.0, 16.09], [2.22, 4.68, 16.09], [2.22, 3.19, 18.31], [0.0, 1.71, 18.31], [0.0, 0.0, 20.54], [2.22, 4.68, 20.54], [-6.7, 9.54, 22.73], [-0.03, 1.66, 22.78], [-4.52, 12.54, 24.86], [2.1, 4.56, 25.0], [-6.62, 9.29, 27.09], [-0.14, 1.55, 27.02], [-0.01, 5.94, 7.74], [-2.23, 4.46, 6.99], [-2.22, 3.25, 9.37], [0.0, 8.14, 9.43], [0.0, 6.39, 11.65], [-2.22, 4.68, 11.65], [-2.22, 3.19, 13.87], [0.0, 8.1, 13.87], [0.0, 6.39, 16.09], [-2.22, 4.68, 16.09], [-2.22, 3.19, 18.31], [0.0, 8.1, 18.31], [0.0, 6.39, 20.54], [-2.22, 4.68, 20.54], [-2.22, 3.18, 22.71], [0.02, 8.08, 22.8], [0.07, 6.51, 25.16], [-2.18, 4.85, 24.8], [-2.34, 2.95, 26.53], [0.03, 8.17, 27.46], [-2.45, 6.4, 49.01], [-4.63, 10.38, 48.02], [-3.39, 7.05, 47.65], [-2.61, 8.89, 47.79], [-2.49, 6.42, 46.19], [-4.77, 8.05, 46.34], [-2.41, 8.74, 44.78], [-5.65, 8.68, 44.82], [-0.27, 7.21, 44.79], [-4.67, 7.98, 43.37], [-2.45, 6.39, 43.35], [-4.62, 10.32, 41.91], [-3.46, 7.03, 41.91], [-2.49, 8.8, 41.91], [-2.45, 6.39, 40.47], [-4.67, 7.99, 40.45], [-2.4, 8.72, 39.0], [-5.68, 8.63, 39.0], [-0.27, 7.2, 39.0], [-4.67, 7.98, 37.56], [-2.45, 6.39, 37.54], [-4.62, 10.32, 36.09], [-3.46, 7.03, 36.09], [-2.49, 8.8, 36.09], [-2.4, 6.33, 34.67], [-4.61, 7.94, 34.55], [-2.39, 8.7, 33.17], [-5.61, 8.64, 33.14], [-0.2, 7.16, 33.14], [-4.73, 7.96, 31.64], [-2.5, 6.35, 31.83], [-4.62, 10.36, 30.01], [-3.28, 6.95, 30.22], [-2.42, 8.7, 30.28], [-2.16, 6.17, 29.09], [2.0, 3.21, 49.01], [-0.19, 7.18, 48.02], [1.06, 3.86, 47.65], [1.83, 5.7, 47.79], [1.95, 3.22, 46.19], [-0.32, 4.86, 46.34], [2.03, 5.55, 44.78], [-1.21, 5.48, 44.82], [-4.71, 10.4, 44.79], [-0.23, 4.79, 43.37], [1.99, 3.2, 43.35], [-0.18, 7.12, 41.91], [0.99, 3.84, 41.91], [1.95, 5.6, 41.91], [2.0, 3.19, 40.47], [-0.23, 4.8, 40.45], [2.04, 5.53, 39.0], [-1.23, 5.44, 39.0], [-4.71, 10.39, 39.0], [-0.23, 4.79, 37.56], [1.99, 3.2, 37.54], [-0.18, 7.12, 36.09], [0.99, 3.84, 36.09], [1.95, 5.6, 36.09], [2.03, 3.16, 34.65], [-0.19, 4.75, 34.59], [2.03, 5.52, 33.23], [-1.26, 5.51, 33.24], [-4.68, 10.38, 33.06], [-0.26, 4.79, 31.65], [1.98, 3.14, 31.69], [-0.18, 7.13, 30.51], [0.98, 3.92, 30.41], [1.93, 5.68, 30.25], [1.92, 3.49, 28.81], [-0.22, 9.59, 49.01], [-6.86, 7.18, 48.02], [-1.16, 10.25, 47.65], [-4.83, 5.7, 47.79], [-0.27, 9.61, 46.19], [-2.55, 11.25, 46.34], [-4.63, 5.55, 44.78], [-3.43, 11.87, 44.82], [-2.49, 4.02, 44.79], [-2.45, 11.18, 43.37], [-0.23, 9.59, 43.35], [-6.85, 7.12, 41.91], [-1.23, 10.23, 41.91], [-4.71, 5.6, 41.91], [-0.23, 9.58, 40.47], [-2.45, 11.18, 40.45], [-4.62, 5.53, 39.0], [-3.46, 11.82, 39.0], [-2.49, 4.01, 39.0], [-2.45, 11.18, 37.56], [-0.23, 9.59, 37.54], [-6.85, 7.12, 36.09], [-1.23, 10.23, 36.09], [-4.71, 5.6, 36.09], [-0.19, 9.53, 34.63], [-2.41, 11.12, 34.57], [-4.62, 5.52, 33.18], [-3.49, 11.9, 33.27], [-2.45, 3.97, 33.15], [-2.46, 11.19, 31.65], [-0.19, 9.53, 31.61], [-6.82, 7.13, 29.92], [-1.4, 10.39, 30.39], [-4.65, 5.51, 30.16], [-2.17, 10.76, 28.65], [4.22, 6.4, 49.01], [-2.41, 3.99, 48.02], [3.28, 7.05, 47.65], [-0.39, 2.5, 47.79], [4.17, 6.42, 46.19], [1.9, 8.05, 46.34], [-0.19, 2.35, 44.78], [1.01, 8.68, 44.82], [-6.93, 7.21, 44.79], [2.0, 7.98, 43.37], [4.22, 6.39, 43.35], [-2.4, 3.93, 41.91], [3.21, 7.03, 41.91], [-0.27, 2.41, 41.91], [4.22, 6.39, 40.47], [1.99, 7.99, 40.45], [-0.18, 2.33, 39.0], [0.99, 8.63, 39.0], [-6.94, 7.2, 39.0], [2.0, 7.98, 37.56], [4.22, 6.39, 37.54], [-2.4, 3.93, 36.09], [3.21, 7.03, 36.09], [-0.27, 2.41, 36.09], [4.26, 6.32, 34.63], [2.05, 7.93, 34.57], [-0.17, 2.35, 33.24], [0.97, 8.72, 33.23], [-6.91, 7.16, 33.14], [2.07, 8.01, 31.66], [4.33, 6.38, 31.59], [-2.47, 3.9, 30.26], [3.2, 7.12, 30.39], [-0.33, 2.52, 30.08], [-0.53, 0.37, 28.6]], "largest_force_eV_per_A": 0.054}, "notes_on_the_results": {"warnings": ["r²SCAN inverts InGaSb₂'s bands, at least with spin–orbit coupling, so its shifts are those of its p and s levels at Γ, which were told apart once beforehand. Its edges are less sure for that.", "The slab of KNbO₃ carries a field, by which its levels are put 0.19 eV lower at the interface than in its middle. The values are less sure for that.", "In the slab of KNbO₃, the elements' potentials have shifted from the bulk's by amounts that differ by 0.34 eV, and their mean places its edges.", "KNbO₃'s bare levels, and so the dipole, are those of its partly filled plane, and may be far from a real surface's. So may the line-up, where the crystals hardly bond.", "The joined cell has next to no gap in r²SCAN, so the offsets depend on how the states there are filled.", "The joined cell has rearranged, moving an atom of O in KNbO₃ by 2.3 Å, and another search could end elsewhere.", "Alone, the slab of KNbO₃ has rearranged, moving an atom of K by 2.0 Å. Its bare levels are that slab's, and the work is measured against it."]}, "run_times": ["structure search with the learned potential PET-MAD and D3 (200 atoms): 620 s on 16 vCPUs (AMD EPYC).", "r²SCAN+rVV10 potentials and edges of a bulk crystal in our DFT code, 2 runs (4 to 5 atoms): 4 to 8 s each on 16 vCPUs (AMD EPYC, Intel Xeon).", "HSE06 band edges of a bulk crystal in our DFT code, 2 runs (4 to 5 atoms): 6 s each on 16 vCPUs (AMD EPYC).", "r²SCAN+rVV10 relaxation of a slab in our DFT code, 5 runs (60 to 200 atoms): 52 to 888 s each on 16 vCPUs (AMD EPYC, Intel Xeon).", "r²SCAN+rVV10 single point of a slab in our DFT code, 5 runs (60 to 200 atoms): 54 to 636 s each on 16 vCPUs (AMD EPYC, Intel Xeon)."]}